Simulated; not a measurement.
{"material": "Fm-3m Au(111) on Aea2 Si₂CN₄(100)", "family": "metals on semiconductors and insulators", "design": {"substrate": "Si2CN4", "film": "Au", "fit": 1}, "method": "One abrupt interface between two stoichiometric slabs in vacuum, at 0 K, with the film strained to the substrate. Each crystal was relaxed beforehand in r²SCAN+rVV10 in VASP. The learned potential PET-MAD ranked its faces and endings, and with D3 chose the arrangement, and but for a ferromagnet set the film's thinning and inner displacements and each slab's far face, which DFT holds as they are. r²SCAN+rVV10 in our DFT code (PAW, 480 eV, dipole correction) relaxed up to 6 Å on each side of the interface, and the same atoms of each slab alone, for up to three pairs of endings. The values are those of the pair with the highest work of separation less what its two cuts cost in the potential. Band edges are those of the unstrained bulk crystals in HSE06, plus any spin–orbit shift from r²SCAN in VASP, lined up by the atoms' potentials in each slab's middle, and followed to the interface along any field there.", "check_against_measurements": {"summary": "The barriers were compared with published measurements on 249 pairs, whatever face was measured and with a pair's two barriers related by its measured gap, and were 0.45 eV off for electrons and 0.53 for holes (root mean square), with the largest misses on wide gaps. Their differences between two substrates under one metal beat predicting none, though for electrons only narrowly without the gaps of over 5 eV, but those between two metals on one substrate didn't: they were 0.44 eV off against 0.38, though 70% of those measured at 0.2 eV or more had the right sign. The works were compared with those of 62 pairs, mostly from liquid drops on ceramics or glass and then raised by 28% (the median by which the solid metals' calculated surface energies exceed their liquids' measured surface tensions), and were 0.76 J/m² too high on average, most of all on nitrides, SiC and diamond, and their differences were worse than predicting none (1.04 against 0.54 J/m²). The dipole is unchecked. Where two metals' barriers were calculated to differ by 0.65 eV or more, the measured difference was typically a third of that, so a ranking of metals is the calculation's, and may not hold in real contacts. The 25 electron barriers that were calculated at 0.6 eV or less, with 1.5 eV or more for holes, were 0.5 eV too low on average. About a fifth of the library was added after this comparison: most of its magnets, ordered alloys and semimetals, every crystal of over 24 atoms, and those with Pr, Nd or a noble gas. Eleven electron barriers with those metals, seven of them Cr's, were then 0.77 eV off, or 0.43 without Cr on BN, which was 2.2 eV too low. Three more were stopped unfinished.", "properties": {"electron barrier": {"bar": "missed, with an error in a change of substrate of 0.63 eV, against a bar of 0.40 and 1.31 for predicting no change", "least_change_taken_as_resolved": "0.65 eV"}, "hole barrier": {"bar": "missed, with an error in a change of substrate of 0.80 eV, against a bar of 0.40 and 1.71 for predicting no change", "least_change_taken_as_resolved": "0.8 eV"}}, "failed": {"a barrier's change between two metals on one substrate": "an error of 0.44 eV, against a bar of 0.40 and 0.38 for predicting no change", "work of separation": "an error in a change of 1.04 J/m², against a bar of 0.45 and 0.54 for predicting no change"}}, "warnings": ["Nothing tests whether the two crystals would react, or whether this interface could be grown. Other faces, endings or oxygen contents can give very different values."], "caution": "Some of these results are doubtful; see the notes after them.", "substrate": {"formula": "Si2CN4", "space_group": "Aea2", "lattice_lengths_A": [5.447, 13.937, 4.835], "face": "(100)", "cells_in_the_ending": 1, "outer_planes_before_relaxing": "SiN, CN₂ at 0.7 Å, SiN at 1.3 Å, SiN at 2.8 Å", "hse06_gap_eV": 5.77, "spin_orbit_coupling_included": false, "bare_ionisation_energy_eV": 7.69, "bare_electron_affinity_eV": 1.92}, "film": {"formula": "Au", "space_group": "Fm-3m", "lattice_lengths_A": [4.112, 4.112, 4.112], "face": "(111)", "cells_in_the_ending": 1, "outer_planes_before_relaxing": "Au, Au at 2.4 Å", "bare_work_function_eV": 5.45}, "fit": "5 cells of Au(111) on 1 of Si₂CN₄(100), with [1-21] along [001], in 33.7 Å² and 74 atoms; the film is strained by −4.0% and −4.1% in the plane and +5.4% along its normal", "values": {"electron_barrier_eV": 3.91, "hole_barrier_eV": 1.86, "work_of_separation_J_per_m2": 0.85, "shortest_distance_across_A": 2.2, "interface_dipole_eV": -0.39}, "standard_errors": {}, "definitions": {"electron_barrier_eV": "The substrate's conduction edge less the Fermi level.", "hole_barrier_eV": "The Fermi level less the substrate's valence edge.", "work_of_separation_J_per_m2": "The energy to part the interface into two relaxed slabs, with the film still strained.", "shortest_distance_across_A": "The shortest distance between an atom of the substrate and one of the film.", "interface_dipole_eV": "How far joining raises the film's levels against the substrate's, from where a common vacuum level puts them."}, "search": ["the learned potential PET-MAD, with D3's dispersion, relaxed 32 placings, and has a work of separation of 0.77 J/m² for this one", "Si₂CN₄ ends, before relaxing and in one cell of its face, in SiN, CN₂ at 0.7 Å, SiN at 1.3 Å, SiN at 2.8 Å"], "other_endings": [], "bonding": "shortest distance across 2.20 Å (Au–N, the film's atom first); contacts within 1.17 times their covalent radii and 0.7 Å of both atoms' shortest: Au–N 3.0 per nm² at 2.20 Å, Au–Si 3.0 per nm² at 2.43 Å", "structure": {"cell_A": [[4.835, 0.0, 0.0], [2.418, 6.968, 0.0], [0.0, 0.0, 43.2]], "symbols": "N Si N C N Si N N Si N C N Si N N Si N C N Si N N Si N C N Si N N Si N C N Si N N Si N C N Si N N Si N C N Si N Au Au Au Au Au Au Au Au Au Au Au Au Au Au Au Au Au Au Au Au Au Au Au Au Au", "substrate_atoms": 49, "positions_from_the_learned_potential_A": [[4.1, 2.68, 6.69], [2.61, 2.33, 7.19], [1.89, 0.84, 7.12], [4.55, 6.6, 7.15], [4.68, 5.42, 7.18], [4.81, 3.79, 7.71], [1.66, 3.5, 7.99], [4.1, 3.74, 9.33], [2.42, 4.1, 9.45], [2.15, 5.76, 9.63], [7.04, 6.93, 9.93], [4.61, 1.13, 10.21], [4.84, 2.79, 10.55], [1.67, 3.19, 10.71], [4.1, 3.17, 12.06], [2.42, 2.82, 12.22], [2.14, 1.2, 12.6], [2.18, 0.0, 12.74], [4.56, 5.77, 12.89], [4.84, 4.15, 13.27], [1.68, 3.8, 13.42], [4.1, 3.8, 14.79], [2.42, 4.15, 14.94], [2.14, 5.77, 15.33], [4.59, 0.0, 15.47], [4.56, 1.2, 15.61], [4.84, 2.82, 15.99], [1.68, 3.17, 16.15], [4.1, 3.17, 17.51], [2.42, 2.82, 17.67], [2.14, 1.2, 18.05], [2.18, 0.0, 18.19], [4.56, 5.77, 18.33], [4.84, 4.15, 18.72], [1.68, 3.8, 18.87], [4.09, 3.81, 20.23], [2.43, 4.22, 20.36], [2.21, 5.88, 20.63], [4.64, 0.07, 20.93], [4.6, 1.24, 21.24], [4.84, 2.89, 21.49], [1.68, 3.3, 21.61], [4.1, 3.34, 23.0], [2.42, 3.04, 23.15], [2.15, 1.4, 23.55], [2.25, 0.22, 23.32], [4.69, 6.0, 23.13], [4.92, 4.53, 23.96], [1.69, 4.08, 24.25], [5.07, 3.65, 36.51], [1.85, 3.65, 33.93], [1.04, 2.25, 31.41], [5.08, 3.63, 28.89], [1.89, 3.56, 26.38], [2.65, 2.26, 36.51], [4.27, 2.26, 33.93], [3.46, 0.86, 31.41], [2.65, 2.25, 28.87], [4.29, 2.16, 26.39], [5.07, 6.44, 36.51], [6.68, 6.44, 33.93], [5.88, 5.04, 31.41], [5.08, 6.4, 28.91], [6.7, 6.39, 26.38], [5.07, 0.87, 36.51], [1.85, 0.87, 33.93], [3.46, 6.44, 31.41], [5.08, 0.83, 28.94], [1.86, 0.76, 26.43], [2.65, 5.05, 36.51], [4.27, 5.05, 33.93], [3.46, 3.65, 31.41], [2.67, 5.01, 28.87], [4.27, 4.96, 26.25]], "relaxed_positions_A": [[4.1, 2.68, 6.69], [2.61, 2.33, 7.19], [1.89, 0.84, 7.12], [4.55, 6.6, 7.15], [4.68, 5.42, 7.18], [4.81, 3.79, 7.71], [1.66, 3.5, 7.99], [4.1, 3.74, 9.33], [2.42, 4.1, 9.45], [2.15, 5.76, 9.63], [7.04, 6.93, 9.93], [4.61, 1.13, 10.21], [4.84, 2.79, 10.55], [1.67, 3.19, 10.71], [4.1, 3.17, 12.06], [2.42, 2.82, 12.22], [2.14, 1.2, 12.6], [2.18, 0.0, 12.74], [4.56, 5.77, 12.89], [4.84, 4.15, 13.27], [1.68, 3.8, 13.42], [4.1, 3.8, 14.79], [2.42, 4.15, 14.94], [2.14, 5.77, 15.33], [4.59, 0.0, 15.47], [4.56, 1.2, 15.61], [4.84, 2.82, 15.99], [1.68, 3.17, 16.15], [4.1, 3.17, 17.51], [2.42, 2.82, 17.67], [2.14, 1.2, 18.05], [2.18, 0.0, 18.19], [4.56, 5.77, 18.33], [4.84, 4.15, 18.72], [1.68, 3.8, 18.87], [4.1, 3.81, 20.24], [2.43, 4.22, 20.37], [2.2, 5.87, 20.64], [4.63, 0.07, 20.94], [4.58, 1.23, 21.25], [4.84, 2.89, 21.49], [1.68, 3.28, 21.6], [4.1, 3.34, 23.0], [2.42, 3.04, 23.15], [2.14, 1.4, 23.57], [2.26, 0.23, 23.33], [4.73, 6.0, 23.13], [4.93, 4.53, 23.97], [1.68, 4.06, 24.26], [5.05, 3.68, 36.51], [1.82, 3.68, 33.93], [1.02, 2.28, 31.42], [5.08, 3.65, 28.89], [1.87, 3.55, 26.39], [2.63, 2.29, 36.51], [4.24, 2.29, 33.93], [3.44, 0.89, 31.42], [2.64, 2.26, 28.89], [4.29, 2.16, 26.43], [5.05, 6.47, 36.51], [6.66, 6.47, 33.93], [5.86, 5.07, 31.42], [5.08, 6.41, 28.94], [6.69, 6.39, 26.4], [5.05, 0.89, 36.51], [1.82, 0.89, 33.93], [3.44, 6.46, 31.42], [5.07, 0.85, 28.97], [1.85, 0.76, 26.45], [2.63, 5.07, 36.51], [4.24, 5.07, 33.93], [3.44, 3.68, 31.42], [2.67, 5.02, 28.87], [4.27, 4.96, 26.27]], "largest_force_eV_per_A": 0.033}, "notes_on_the_results": {"known_limit": "Against measurements of liquid metals on crystals with a gap, this method's works of separation did worse than predicting no change. They are those of ideal, clean faces, and can be many times the measured ones, above all on diamond, SiC and nitrides. Our DFT code often warns that a k-mesh, which is shifted off Γ, lacks the crystal's symmetry. For 107 bulk crystals with that warning, the HSE06 gaps were within 0.1 eV of VASP's. Its effect on the slabs is untested. "}, "run_times": ["structure search with the learned potential PET-MAD and D3 (74 atoms): 208 s on 16 vCPUs (AMD EPYC).", "r²SCAN+rVV10 potentials and edges of a bulk crystal in our DFT code (14 atoms): 5 s on 16 vCPUs (AMD EPYC).", "HSE06 band edges of a bulk crystal in our DFT code (14 atoms): 16 s on 16 vCPUs (AMD EPYC).", "r²SCAN+rVV10 relaxation of a slab in our DFT code, 3 runs (25 to 74 atoms): 34 to 68 s each on 16 vCPUs (AMD EPYC, Intel Xeon).", "r²SCAN+rVV10 single point of a slab in our DFT code, 3 runs (25 to 74 atoms): 33 to 202 s each on 16 vCPUs (AMD EPYC, Intel Xeon)."]}